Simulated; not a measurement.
{"series": "Ordered monolayers: R–SH → RS* + H*; bare rutile GeO₂(110); 4.20 molecules per nm²", "what_changes": "the tail", "about": "These values are gathered from the members' own records, and the series may have further members that aren't given here. A pair of members is compared in the methods that have both. The methods disagree on it if two put it in opposite orders, each by more than any stated margin, and it's otherwise too close to tell if one is within that margin. Signs are counted likewise. A percentage is null where the mean size is within the margin. Agreement between methods doesn't show that they're right.", "quantities": [{"quantity": "the energy of the equation, per molecule, in eV", "methods_and_checks": ["Plane-wave PAW DFT in VASP 6.6.1, at 0 K with no vibrations. rev-vdW-DF2 relaxed the structures, and r²SCAN+rVV10, optB88-vdW and BEEF-vdW are single points on those. These calculations missed our marks against measured monolayers, as their changes of work function are off by 69 to 87%, mostly too negative, and their energies are unchecked. A second, harder search of 55 random layers found a packing over 0.1 eV lower for 3 of them, by up to 0.3 eV (16%). It moved their changes of work function, which depend strongly on the packing, by about 0.14 eV (12%) on average, and by up to 1.6 eV."], "members": [{"member": "R = butyl", "note": "Not every molecule has a bond to the face, going by distances. Protons moved as it relaxed. In each cell the molecules have given 2 to the face, where by the equation they give 3. The values are of the relaxed structure.", "rev-vdW-DF2": -1.38, "r²SCAN+rVV10": -1.48, "optB88-vdW": -1.55, "BEEF-vdW": -1.08}, {"member": "R = phenyl", "note": "Not every molecule has a bond to the face, going by distances. Protons moved as it relaxed. In each cell the molecules have given 2 to the face, where by the equation they give 3. The values are of the relaxed structure.", "rev-vdW-DF2": -1.34, "r²SCAN+rVV10": -1.47, "optB88-vdW": -1.51, "BEEF-vdW": -1.02}, {"member": "R = octyl", "note": "Not every molecule has a bond to the face, going by distances. Protons moved as it relaxed. In each cell the molecules have given 2 to the face, where by the equation they give 3. The values are of the relaxed structure.", "rev-vdW-DF2": -1.72, "r²SCAN+rVV10": -1.83, "optB88-vdW": -2.03, "BEEF-vdW": -1.36}, {"member": "R = octadecyl", "note": "Not every molecule has a bond to the face, going by distances. Protons moved as it relaxed. In each cell the molecules have given 2 to the face, where by the equation they give 3. The values are of the relaxed structure.", "rev-vdW-DF2": -2.52, "r²SCAN+rVV10": -2.64, "optB88-vdW": -3.18, "BEEF-vdW": -1.97}], "agreement": {"margin": 0.1, "all methods": {"on_each_member's_sign": {"agree": 4, "disagree": 0}, "on_each_pair's_order": {"agree": 5, "disagree": 0, "too_close_to_tell": 1}}, "r²SCAN+rVV10 against rev-vdW-DF2": {"on_each_member's_sign": {"agree": 4, "disagree": 0}, "on_each_pair's_order": {"agree": 5, "disagree": 0, "too_close_to_tell": 1}, "mean_difference": -0.115, "mean_absolute_difference_as_percent_of_the_mean_size": 6.6, "mean_absolute_difference_in_changes_between_members_as_percent_of_their_mean_size": 2.6}, "optB88-vdW against rev-vdW-DF2": {"on_each_member's_sign": {"agree": 4, "disagree": 0}, "on_each_pair's_order": {"agree": 5, "disagree": 0, "too_close_to_tell": 1}, "mean_difference": -0.328, "mean_absolute_difference_as_percent_of_the_mean_size": 18.8, "mean_absolute_difference_in_changes_between_members_as_percent_of_their_mean_size": 41.5}, "BEEF-vdW against rev-vdW-DF2": {"on_each_member's_sign": {"agree": 4, "disagree": 0}, "on_each_pair's_order": {"agree": 5, "disagree": 0, "too_close_to_tell": 1}, "mean_difference": 0.382, "mean_absolute_difference_as_percent_of_the_mean_size": 22.0, "mean_absolute_difference_in_changes_between_members_as_percent_of_their_mean_size": 20.4}}}, {"quantity": "the change of work function, in eV", "methods_and_checks": ["Plane-wave PAW DFT in VASP 6.6.1, at 0 K with no vibrations. rev-vdW-DF2 relaxed the structures, and r²SCAN+rVV10, optB88-vdW and BEEF-vdW are single points on those. These calculations missed our marks against measured monolayers, as their changes of work function are off by 69 to 87%, mostly too negative, and their energies are unchecked. A second, harder search of 55 random layers found a packing over 0.1 eV lower for 3 of them, by up to 0.3 eV (16%). It moved their changes of work function, which depend strongly on the packing, by about 0.14 eV (12%) on average, and by up to 1.6 eV."], "members": [{"member": "R = butyl", "note": "Not every molecule has a bond to the face, going by distances. Protons moved as it relaxed. In each cell the molecules have given 2 to the face, where by the equation they give 3. The values are of the relaxed structure.", "rev-vdW-DF2": -1.63, "r²SCAN+rVV10": -1.63, "optB88-vdW": -1.63, "BEEF-vdW": -1.58}, {"member": "R = phenyl", "note": "Not every molecule has a bond to the face, going by distances. Protons moved as it relaxed. In each cell the molecules have given 2 to the face, where by the equation they give 3. The values are of the relaxed structure.", "rev-vdW-DF2": -1.49, "r²SCAN+rVV10": -1.47, "optB88-vdW": -1.5, "BEEF-vdW": -1.45}, {"member": "R = octyl", "note": "Not every molecule has a bond to the face, going by distances. Protons moved as it relaxed. In each cell the molecules have given 2 to the face, where by the equation they give 3. The values are of the relaxed structure.", "rev-vdW-DF2": -1.73, "r²SCAN+rVV10": -1.74, "optB88-vdW": -1.74, "BEEF-vdW": -1.68}, {"member": "R = octadecyl", "note": "Not every molecule has a bond to the face, going by distances. Protons moved as it relaxed. In each cell the molecules have given 2 to the face, where by the equation they give 3. The values are of the relaxed structure.", "rev-vdW-DF2": -1.53, "r²SCAN+rVV10": -1.53, "optB88-vdW": -1.54, "BEEF-vdW": -1.49}], "agreement": {"margin": 0.3, "all methods": {"on_each_member's_sign": {"agree": 4, "disagree": 0}, "on_each_pair's_order": {"agree": 0, "disagree": 0, "too_close_to_tell": 6}}, "r²SCAN+rVV10 against rev-vdW-DF2": {"on_each_member's_sign": {"agree": 4, "disagree": 0}, "on_each_pair's_order": {"agree": 0, "disagree": 0, "too_close_to_tell": 6}, "mean_difference": 0.0025, "mean_absolute_difference_as_percent_of_the_mean_size": 0.5, "mean_absolute_difference_in_changes_between_members_as_percent_of_their_mean_size": null}, "optB88-vdW against rev-vdW-DF2": {"on_each_member's_sign": {"agree": 4, "disagree": 0}, "on_each_pair's_order": {"agree": 0, "disagree": 0, "too_close_to_tell": 6}, "mean_difference": -0.0075, "mean_absolute_difference_as_percent_of_the_mean_size": 0.5, "mean_absolute_difference_in_changes_between_members_as_percent_of_their_mean_size": null}, "BEEF-vdW against rev-vdW-DF2": {"on_each_member's_sign": {"agree": 4, "disagree": 0}, "on_each_pair's_order": {"agree": 0, "disagree": 0, "too_close_to_tell": 6}, "mean_difference": 0.045, "mean_absolute_difference_as_percent_of_the_mean_size": 2.8, "mean_absolute_difference_in_changes_between_members_as_percent_of_their_mean_size": null}}}]}